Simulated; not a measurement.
{"formula": "AgMgPO4", "space_group": "P-1", "property": "elastic stiffness", "method": {"name": "r²SCAN, from the stresses under strains of about 1% with the atoms relaxed, at 0 K", "program": "dft", "known_error": "In our tests of r²SCAN on semiconductors and insulators without moments, the bulk modulus was typically 6% from the measured one (167 crystals), and the shear modulus 4%, mostly too high (57)."}, "notes": ["The constants are the independent ones, in Voigt's notation, with x along a and y in the plane of a and b.", "The first three moduli are a polycrystal's, as Hill's means of Reuss's and Voigt's bounds, and they give the sound speeds and the Debye temperature. The hydrostatic bulk modulus is a single crystal's, in the limit of zero pressure. The minimum conductivity is Cahill's estimate of what vibrations alone would carry in the same solid fully disordered, at high temperature, and isn't the crystal's.", "An elastically stable crystal can still have unstable vibrations.", "The remaining notes are on the crystal's structure and ground state.", "r²SCAN puts Cu's and Ag's filled d levels too high, so such a compound's gap is typically 0.8 to 1.5 eV too narrow, and can close."], "caution": "Some of these results are doubtful; see the notes after them.", "values": {"bulk_modulus_GPa": 67.9, "shear_modulus_GPa": 36.4, "young_modulus_GPa": 92.7, "poisson_ratio": 0.27, "elastically_stable": true, "elastic_constants_GPa": {"C11": 76.6, "C12": 39.5, "C13": 30.5, "C22": 228, "C23": 82.4, "C33": 179, "C44": 40.1, "C55": 34.4, "C66": 27.7, "C14": 10.0, "C15": -9.2, "C16": 20.6, "C24": 13.5, "C25": -4.1, "C26": 5.5, "C34": 18.4, "C35": -2.2, "C36": -0.9, "C45": -4.1, "C46": -2.7, "C56": 4.8}, "density_g_per_cm3": 4.64, "hydrostatic_bulk_modulus_GPa": 48.3, "bulk_modulus_bounds_GPa": [48.3, 87.5], "shear_modulus_bounds_GPa": [30.4, 42.5], "universal_anisotropy_index": 2.8, "bulk_over_shear_modulus": 1.86, "young_moduli_along_x_y_z_GPa": [47.9, 180, 139], "linear_compressibilities_along_x_y_z_per_TPa": [16.6, 1.32, 2.8], "longitudinal_sound_speed_km_per_s": 5.01, "transverse_sound_speed_km_per_s": 2.8, "mean_sound_speed_km_per_s": 3.12, "debye_temperature_K": 410, "minimum_lattice_thermal_conductivity_W_per_m_K": 1.2}, "structure": {"cell": {"a": 5.615, "b": 6.528, "c": 9.514, "alpha": 74.58, "beta": 79.01, "gamma": 77.59}, "sites": [["Ag", "2i", 0.1995, 0.4609, 0.2682], ["Ag", "2i", 0.3016, 0.6166, 0.629], ["Mg", "2i", 0.2134, 0.8326, 0.9332], ["Mg", "2i", 0.3277, 0.9271, 0.2878], ["P", "2i", 0.1828, 0.1402, 0.5943], ["P", "2i", 0.3256, 0.2844, 0.9702], ["O", "2i", 0.0814, 0.7263, 0.3883], ["O", "2i", 0.1389, 0.1563, 0.9501], ["O", "2i", 0.1788, 0.9264, 0.7145], ["O", "2i", 0.2397, 0.5253, 0.925], ["O", "2i", 0.2465, 0.0995, 0.4403], ["O", "2i", 0.3741, 0.2605, 0.6206], ["O", "2i", 0.3757, 0.2094, 0.1345], ["O", "2i", 0.4151, 0.7788, 0.1152]], "relaxed_in": "r²SCAN", "starting_structure": "a guess, made by putting other elements into another crystal's structure, and relaxing or resizing it with learned potentials"}, "ground_state": {"method": "r²SCAN", "program": "dft", "energy_above_hull_meV_per_atom": 0, "magnetic_order": "none"}, "notes_on_the_results": {"notes": ["The crystal is so anisotropic that its polycrystal's moduli are only a rough guide."]}, "run_times": {"this_property": ["r²SCAN relaxation in a fixed cell for the elastic constants, 13 runs (28 atoms, 75 k-points): from 19 s (5 steps) to 1.7 min (6 steps) on 16 vCPUs, summing to 12 min."]}}